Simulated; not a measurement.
{"formula": "K4Sr2SiP4", "space_group": "Cc", "property": "Bader charges", "method": {"name": "r²SCAN+rVV10, with Bader's analysis of the density", "program": "our DFT code", "known_error": "In our tests on over 100 crystals, our DFT code's and VASP's mean charges of an element differed by 0.01 e in the median, and by about 0.3 e at most, in perchlorates, where our DFT code's match a calculation with all the electrons."}, "notes": ["A Bader charge is not an oxidation state: in a salt it's usually smaller, and in an alloy it also counts how the atoms share the space.", "Our own script averages the atoms' charges, and gives any maximum of the density on a bond between two like atoms of a non-metal or metalloid to those atoms."], "caution": "The crystal's structure or ground state is in some doubt; see the notes after the results.", "structure": {"cell": {"a": 9.936, "b": 16.961, "c": 7.436, "beta": 93.21}, "sites": [["K", "4a", 0, 0.0703, 0], ["K", "4a", 0.0806, 0.2369, 0.7204], ["K", "4a", 0.0968, 0.4283, 0.5601], ["K", "4a", 0.3001, 0.3553, 0.0248], ["Sr", "4a", 0.0064, 0.2632, 0.2217], ["Sr", "4a", 0.2929, 0.0245, 0.7185], ["Si", "4a", 0.2971, 0.1648, 0.332], ["P", "4a", 0.1047, 0.0994, 0.4122], ["P", "4a", 0.2918, 0.2923, 0.43], ["P", "4a", 0.3005, 0.1589, 0.0204], ["P", "4a", 0.4832, 0.0984, 0.4566]], "relaxed_in": "r²SCAN+rVV10", "starting_structure": "a guess, made by putting other elements into another crystal's structure, and relaxing or resizing it with learned potentials"}, "values": {"mean_charges_e": {"K": 0.73, "Sr": 1.42, "Si": 1.7, "P": -1.86}, "mean_basin_volumes_Å3": {"K": 23.0, "Sr": 20.9, "Si": 10.4, "P": 40.9}}, "ground_state": {"method": "r²SCAN+rVV10", "program": "our DFT code", "energy_above_hull_meV_per_atom": 0, "magnetic_order": "none"}, "notes_on_the_results": {"notes": ["The remaining notes are on the crystal's structure and ground state.", "At its size, the gap in r²SCAN+rVV10 is typically 20 to 40% too narrow, by our tests, and can be under half the real one."]}, "run_times": {"this_property": ["Our DFT code, r²SCAN+rVV10 single point with Bader charges (22 atoms, 72 k-points): 17 s on 16 vCPUs (AMD EPYC)."]}}